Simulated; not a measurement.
{"series": "Paramagnetic pairs with O on a site of C in diamond, at the charge +1", "what_changes": "its partner (a small v is a vacancy)", "about": "These values are gathered from the members' own records, and the series may have further members that aren't given here. A pair of members is compared in the methods that have both. The methods disagree on it if two put it in opposite orders, each by more than any stated margin, and it's otherwise too close to tell if one is within that margin. Signs are counted likewise. A percentage is null where the mean size is within the margin. Agreement between methods doesn't show that they're right.", "quantities": [{"quantity": "the principal hyperfine coupling of ¹³C, for the shell and along the axis where it's largest in HSE06, in MHz", "methods_and_checks": ["These are calculated by DFT in VASP, in HSE06, a dielectric-dependent PBE0, r²SCAN and PBEsol, all at HSE06's static structure, with no spin–orbit coupling. Even in the hybrids, a small isotropic part can be off by tens of per cent or more for that reason, as each record's tests on radicals show. Each cell has one k-point. For the same spin density a coupling goes as 1/S. Against measured couplings, HSE06's median error in size was 7% for nuclei other than transition-metal guests' own, which passed our check, and 39% for those, which missed it: d³ and d⁵ ions were too small, and the d⁷ and d⁸ ions of Co, Ni and Cu too large."], "members": [{"member": "Be_C, S = 1/2", "HSE06": 150.0, "DD-PBE0": 134.0, "r²SCAN": 133.0, "PBEsol": 94.9}, {"member": "Ge_C, S = 1/2", "HSE06": 293.0, "DD-PBE0": 279.0, "r²SCAN": 346.0, "PBEsol": 230.0}, {"member": "Mg_C, S = 3/2", "note": "another state is close", "HSE06": 96.7, "DD-PBE0": 92.3, "r²SCAN": 114.0, "PBEsol": 78.2}, {"member": "O_C, S = 1/2", "HSE06": 326.0, "DD-PBE0": 311.0, "r²SCAN": 373.0, "PBEsol": 254.0}, {"member": "S_C, S = 1/2", "HSE06": 329.0, "DD-PBE0": 314.0, "r²SCAN": 381.0, "PBEsol": 267.0}, {"member": "Sn_C, S = 1/2", "HSE06": 274.0, "DD-PBE0": 260.0, "r²SCAN": 326.0, "PBEsol": 209.0}, {"member": "v_C, S = 1/2", "note": "has opposed spins", "HSE06": 328.0, "DD-PBE0": 308.0, "r²SCAN": 370.0, "PBEsol": 240.0}], "agreement": {"margin": 1.0, "all methods": {"on_each_member's_sign": {"agree": 7, "disagree": 0}, "on_each_pair's_order": {"agree": 19, "disagree": 1, "too_close_to_tell": 1}}, "DD-PBE0 against HSE06": {"on_each_member's_sign": {"agree": 7, "disagree": 0}, "on_each_pair's_order": {"agree": 19, "disagree": 1, "too_close_to_tell": 1}, "mean_difference": -14.1, "mean_absolute_difference_as_percent_of_the_mean_size": 5.5, "mean_absolute_difference_in_changes_between_members_as_percent_of_their_mean_size": 4.7}, "r²SCAN against HSE06": {"on_each_member's_sign": {"agree": 7, "disagree": 0}, "on_each_pair's_order": {"agree": 19, "disagree": 1, "too_close_to_tell": 1}, "mean_difference": 35.2, "mean_absolute_difference_as_percent_of_the_mean_size": 15.6, "mean_absolute_difference_in_changes_between_members_as_percent_of_their_mean_size": 26.2}, "PBEsol against HSE06": {"on_each_member's_sign": {"agree": 7, "disagree": 0}, "on_each_pair's_order": {"agree": 19, "disagree": 1, "too_close_to_tell": 1}, "mean_difference": -60.5, "mean_absolute_difference_as_percent_of_the_mean_size": 23.6, "mean_absolute_difference_in_changes_between_members_as_percent_of_their_mean_size": 22.2}}}]}